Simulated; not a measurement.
{"formula": "Zr4Rh3Pt", "space_group": "Pm", "property": "Bader charges", "method": {"name": "r²SCAN, with Bader's analysis of the density", "program": "our DFT code", "known_error": "In our tests on over 100 crystals, our DFT code's and VASP's mean charges of an element differed by 0.01 e in the median, and by about 0.3 e at most, in perchlorates, where our DFT code's match a calculation with all the electrons."}, "notes": ["Sites are numbered by element in the order of the structure's list, and are given only where an element's atoms differ by 0.05 e or more.", "A Bader charge is not an oxidation state: in a salt it's usually smaller, and in an alloy it also counts how the atoms share the space.", "Our own script averages the atoms' charges, and gives any maximum of the density on a bond between two like atoms of a non-metal or metalloid to those atoms.", "Electrons between the atoms, as in an electride, count as an atom's unless the density has a maximum there.", "The values leave out spin–orbit coupling."], "values": {"mean_charges_e": {"Zr": 1.63, "Rh": -1.56, "Pt": -1.84}, "charges_of_unlike_sites_e": {"Rh1": -1.61, "Rh2": -1.5, "Rh3": -1.58}, "mean_basin_volumes_Å3": {"Zr": 13.8, "Rh": 22.3, "Pt": 24.5}}, "structure": {"cell": {"a": 5.359, "b": 4.429, "c": 6.182, "beta": 89.62}, "sites": [["Zr", "1a", 0, 0, 0], ["Zr", "1a", 0.2161, 0, 0.4927], ["Zr", "1b", 0.4954, 0.5, 0.8479], ["Zr", "1b", 0.7157, 0.5, 0.3444], ["Rh", "1a", 0.5303, 0, 0.1229], ["Rh", "1a", 0.68, 0, 0.6251], ["Rh", "1b", 0.1931, 0.5, 0.2177], ["Pt", "1b", 0.0127, 0.5, 0.7156]], "relaxed_in": "r²SCAN", "starting_structure": "a guess, made by putting other elements into another crystal's structure, and relaxing or resizing it with learned potentials"}, "ground_state": {"method": "r²SCAN", "program": "our DFT code", "energy_above_hull_meV_per_atom": 10, "magnetic_order": "none"}, "run_times": {"this_property": ["Our DFT code, r²SCAN single point with Bader charges (8 atoms, 576 k-points): 21 s on 16 vCPUs (AMD EPYC)."]}}